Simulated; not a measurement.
{"material": "P6₃/mmc Ti₂AlN(0001) on R-3c NdAlO₃(10-11)", "family": "metals on semiconductors and insulators", "design": {"substrate": "NdAlO3", "film": "Ti2AlN", "fit": 1}, "method": "One abrupt interface between two stoichiometric slabs in vacuum, at 0 K, with the film strained to the substrate. Indices are on the axes of each space group's standard setting. Each crystal was relaxed beforehand in r²SCAN+rVV10 in VASP. The learned potential PET-MAD ranked its faces and endings, and with D3 chose the arrangement, and but for magnetic metals and some other magnets set the film's thinning and inner displacements and each slab's far face, which DFT holds as they are. r²SCAN+rVV10 in our DFT code (PAW, 480 eV, dipole correction) relaxed up to 6 Å on each side of the interface, and the same atoms of each slab alone, for up to three pairs of endings. The values are those of the pair with the highest work of separation less the cost of its two cuts, which is the potential's less what the bare slabs gain in DFT. Band edges are those of the unstrained bulk crystals in HSE06, plus any spin–orbit shift from r²SCAN in VASP, lined up by the atoms' potentials in each slab's middle, and followed to the interface along any field there.", "check_against_measurements": {"summary": "The barriers were compared with published measurements on 249 pairs, whatever face was measured and with a pair's two barriers related by its measured gap, and were 0.45 eV off for electrons and 0.53 for holes (root mean square), with the largest misses on wide gaps. Their differences between two substrates under one metal beat predicting none, though for electrons only narrowly without the gaps of over 5 eV, but those between two metals on one substrate didn't: they were 0.44 eV off against 0.38, though 70% of those measured at 0.2 eV or more had the right sign. The works were compared with those of 62 pairs, mostly from liquid drops on ceramics or glass and then raised by 28% (the median by which the solid metals' calculated surface energies exceed their liquids' measured surface tensions), and were 0.76 J/m² too high on average, most of all on nitrides, SiC and diamond, and their differences were worse than predicting none (1.04 against 0.54 J/m²). The dipole is unchecked. Where two metals' barriers were calculated to differ by 0.65 eV or more, the measured difference was typically a third of that, so a ranking of metals is the calculation's, and may not hold in real contacts. The 25 electron barriers that were calculated at 0.6 eV or less, with 1.5 eV or more for holes, were 0.5 eV too low on average. About a fifth of the library was added after this comparison: most of its magnets, ordered alloys and semimetals, every crystal of over 24 atoms, and those with Pr, Nd or a noble gas. Eleven electron barriers with those metals, seven of them Cr's, were then 0.77 eV off, or 0.43 without Cr on BN, which was 2.2 eV too low. Three more were stopped unfinished.", "properties": {"electron barrier": {"bar": "missed, with an error in a change of substrate of 0.63 eV, against a bar of 0.40 and 1.31 for predicting no change", "least_change_taken_as_resolved": "0.65 eV"}, "hole barrier": {"bar": "missed, with an error in a change of substrate of 0.80 eV, against a bar of 0.40 and 1.71 for predicting no change", "least_change_taken_as_resolved": "0.8 eV"}}, "failed": {"a barrier's change between two metals on one substrate": "an error of 0.44 eV, against a bar of 0.40 and 0.38 for predicting no change", "work of separation": "an error in a change of 1.04 J/m², against a bar of 0.45 and 0.54 for predicting no change"}}, "known_limit": "Against measurements of liquid metals on crystals with a gap, this method's works of separation did worse than predicting no change. They are those of ideal, clean faces, and can be many times the measured ones, above all on diamond, SiC and nitrides.", "warnings": ["The 4f electrons of Nd are held in the core, as for a trivalent atom, by pslibrary's PAW files with an added f projector that was set by agreement with VASP.", "In real NdAlO₃, 4f levels can lie inside this gap, which may then be narrower by half an eV or more, and neither code has them.", "Nothing tests how far the two crystals would react in time, or whether this interface could be grown. Other faces, endings or oxygen contents can give very different values."], "caution": "Some of these results are doubtful; see the notes after them.", "substrate": {"formula": "NdAlO3", "space_group": "R-3c", "lattice_lengths_A": [5.316, 5.316, 12.875], "face": "(10-11)", "cells_in_the_ending": 2, "outer_planes_before_relaxing": "NdO₃, Al₂ at 1.1 Å, Nd₂O₄ at 2.1 Å, O₂ at 2.4 Å", "on_the_relaxed_bare_face": "each element's outermost atom lies at a depth of 0.0 Å for O, 0.3 Å for Nd and 1.5 Å for Al", "hse06_gap_eV": 5.68, "r2scan_rvv10_gap_without_spin_orbit_coupling_eV": 4.71, "spin_orbit_coupling_included": true, "bare_ionisation_energy_eV": 7.33, "bare_electron_affinity_eV": 1.66}, "film": {"formula": "Ti2AlN", "space_group": "P6_3/mmc", "lattice_lengths_A": [2.975, 2.975, 13.605], "face": "(0001)", "cells_in_the_ending": 1, "outer_planes_before_relaxing": "Ti, N at 1.2 Å, Ti at 2.3 Å", "on_the_relaxed_bare_face": "each element's outermost atom lies at a depth of 0.0 Å for Ti, 1.1 Å for N and 4.5 Å for Al", "note": "The lattice lengths are the unstrained crystal's, and the bare levels the strained film's.", "bare_work_function_eV": 4.92}, "fit": "6 cells of Ti₂AlN(0001) on 2 of NdAlO₃(10-11), with [1-100] along [1-210], in 48.5 Å² and 138 atoms; the film is strained by +3.2% and +2.1% in the plane and −1.3% along its normal", "values": {"electron_barrier_eV": 1.63, "hole_barrier_eV": 4.04, "work_of_separation_J_per_m2": 1.94, "shortest_distance_across_A": 2.04, "interface_dipole_eV": 1.63}, "standard_errors": {}, "definitions": {"electron_barrier_eV": "The substrate's conduction edge less the Fermi level.", "hole_barrier_eV": "The Fermi level less the substrate's valence edge.", "work_of_separation_J_per_m2": "The energy to part the interface into two relaxed slabs, with the film still strained.", "shortest_distance_across_A": "The shortest distance between an atom of the substrate and one of the film.", "interface_dipole_eV": "How far joining raises the film's levels against the substrate's, from where a common vacuum level puts them."}, "search": ["the learned potential PET-MAD, with D3's dispersion, relaxed 32 placings of 2 pairs of endings, and has a work of separation of 2.30 J/m² for this one", "NdAlO₃(10-11) is made neutral by a partly filled outer plane, and ends, before relaxing and in 2 cells of its face, in NdO₃, Al₂ at 1.1 Å, Nd₂O₄ at 2.1 Å, O₂ at 2.4 Å", "Ti₂AlN ends, before relaxing and in one cell of its face, in Ti, N at 1.2 Å, Ti at 2.3 Å", "the potential has no spin, and was given La in place of Nd"], "other_endings": ["in the same DFT with Ti₂AlN ending in Al, Ti at 2.2 Å, which ranks 0.15 J/m² behind: electron barrier 1.81 eV, hole barrier 3.86 eV, dipole +0.55 eV and work of separation 1.79 J/m², with a bare work function of 4.02 eV for Ti₂AlN and Al–O nearest across (its joined cell's furthest atom, of Al, moved 0.96 Å; less sure, for a rearranged bare slab)"], "bonding": "shortest distance across 2.04 Å (Ti–O, the film's atom first); contacts within 1.17 times their covalent radii and 0.7 Å of both atoms' shortest: Ti–O 14.4 per nm² at 2.04–2.31 Å, Ti–Nd 2.1 per nm² at 2.38 Å, Ti–Al 4.1 per nm² at 2.70–2.75 Å", "structure": {"cell_A": [[-2.678, 4.592, 0.0], [-7.874, -4.592, 0.0], [0.0, 0.0, 46.08]], "symbols": "Nd O O O Al Al O O Nd O Nd O O O Al Al O O Nd O Nd O O O Al Al O O Nd O Nd O O O Al Al O O Nd O Nd O O O Al Al O O Nd O Nd O O O Al Al O O Nd O Nd O O O Al Al O O Nd O Nd O O O Al Al O O Nd O Nd O O O Al Al O O O Nd Al Ti N Ti Al Ti N Ti Al Ti N Ti Al Ti N Ti Al Ti N Ti Al Ti N Ti Al Ti N Ti Al Ti N Ti Al Ti N Ti Al Ti N Ti Al Ti N Ti Al Ti N Ti", "substrate_atoms": 90, "positions_from_the_learned_potential_A": [[-2.86, -1.52, 6.93], [-4.06, 0.63, 7.14], [-3.16, 3.21, 7.28], [-4.78, -2.65, 6.69], [-7.96, 1.47, 8.24], [-2.91, 1.62, 8.16], [-2.58, -0.17, 9.0], [-7.94, -0.11, 8.97], [-2.79, 4.51, 9.13], [-6.59, 2.18, 9.16], [-5.33, -0.05, 9.17], [-1.41, 2.09, 9.12], [-4.03, 2.07, 9.49], [-6.58, -2.41, 9.2], [-2.69, -1.57, 10.31], [-8.0, -1.59, 10.12], [-4.11, -0.71, 11.18], [-9.37, -0.77, 11.18], [-8.03, 1.45, 11.37], [-1.47, -0.68, 11.4], [-2.68, 1.47, 11.37], [-6.74, -0.7, 11.32], [-5.46, 1.58, 11.55], [-7.95, -3.03, 11.47], [-2.74, 4.52, 12.43], [-5.35, -0.06, 12.44], [-5.34, -1.72, 13.35], [-2.74, 2.87, 13.35], [-5.38, 3.02, 13.55], [-9.19, 0.51, 13.55], [-7.97, -1.57, 13.55], [-3.91, 0.51, 13.55], [-6.55, 0.65, 13.75], [-1.27, 0.65, 13.75], [-8.0, 1.49, 14.63], [-2.72, 1.49, 14.63], [-6.76, -2.26, 15.51], [-4.16, 2.33, 15.51], [-2.74, 4.56, 15.72], [-4.12, -2.11, 15.72], [-5.34, -0.04, 15.72], [-1.53, 2.48, 15.72], [-7.97, 0.11, 15.92], [-2.7, 0.11, 15.92], [-5.36, 3.03, 16.8], [-7.95, -1.56, 16.8], [-7.93, -3.23, 17.68], [-5.34, 1.36, 17.68], [-7.97, 1.5, 17.89], [-3.91, 3.58, 17.89], [-2.7, 1.5, 17.89], [-6.51, -1.01, 17.89], [-9.15, -0.86, 18.09], [-3.87, -0.86, 18.09], [-2.72, 4.57, 18.97], [-5.32, -0.02, 18.97], [-1.49, 0.82, 19.85], [-6.76, 0.82, 19.85], [-5.34, 3.04, 20.05], [-6.72, -3.63, 20.05], [-7.93, -1.55, 20.05], [-4.12, 0.96, 20.05], [-2.7, 3.19, 20.26], [-5.3, -1.41, 20.26], [-5.29, -3.05, 21.15], [-2.7, 1.53, 21.13], [-2.69, -0.07, 22.14], [-7.92, -0.08, 22.15], [-0.04, -0.01, 22.26], [-6.59, 2.17, 22.28], [-5.29, 0.01, 22.26], [-1.3, 2.16, 22.23], [-3.95, 2.24, 22.38], [-6.51, -2.36, 22.4], [-2.66, -1.54, 23.41], [-7.92, -1.56, 23.28], [-4.06, -0.71, 24.36], [-9.3, -0.8, 24.34], [-5.22, -3.01, 24.49], [-1.38, -0.66, 24.37], [-2.72, 1.5, 24.38], [-6.64, -0.74, 24.53], [-5.36, 1.55, 24.52], [-7.93, -3.1, 24.47], [-2.79, 4.5, 25.49], [-5.23, 0.09, 25.55], [-4.67, -1.89, 26.98], [-2.72, 2.92, 26.59], [-9.3, 0.64, 26.64], [-8.05, -1.6, 26.33], [-4.49, -1.79, 39.39], [-8.04, 1.27, 37.18], [-6.29, 1.27, 36.04], [-4.5, -1.79, 34.91], [-8.04, 1.27, 32.73], [-4.46, -1.79, 30.52], [-6.29, 1.28, 29.33], [-8.1, 1.28, 28.21], [-7.12, -3.32, 39.39], [-2.79, 4.33, 37.18], [-8.91, -0.26, 36.04], [-7.13, -3.32, 34.91], [-2.79, 4.33, 32.73], [-7.12, -3.35, 30.6], [-8.95, -0.2, 29.52], [-2.75, 4.34, 28.21], [-7.14, -0.26, 39.39], [-8.02, -1.79, 37.18], [-6.26, -1.79, 36.04], [-7.15, -0.26, 34.91], [-8.02, -1.79, 32.73], [-7.12, -0.2, 30.57], [-6.19, -1.8, 29.53], [-8.0, -1.77, 28.71], [-1.87, -0.26, 39.39], [-5.42, 2.8, 37.18], [-3.66, 2.8, 36.04], [-1.88, -0.26, 34.91], [-5.42, 2.8, 32.73], [-1.91, -0.29, 30.44], [-3.69, 2.8, 29.27], [-5.57, 2.78, 28.13], [-1.9, 2.8, 39.39], [-2.77, 1.27, 37.18], [-1.01, 1.27, 36.04], [-1.9, 2.8, 34.91], [-2.77, 1.27, 32.73], [-1.98, 2.79, 30.54], [-1.04, 1.21, 29.47], [-2.66, 1.38, 28.09], [-4.52, 1.27, 39.39], [-5.39, -0.26, 37.18], [-3.63, -0.26, 36.04], [-4.53, 1.27, 34.91], [-5.39, -0.26, 32.73], [-4.5, 1.27, 30.41], [-3.63, -0.26, 29.26], [-5.41, -0.35, 28.24]], "relaxed_positions_A": [[-2.86, -1.52, 6.93], [-4.06, 0.63, 7.14], [-3.16, 3.21, 7.28], [-4.78, -2.65, 6.69], [-7.96, 1.47, 8.24], [-2.91, 1.62, 8.16], [-2.58, -0.17, 9.0], [-7.94, -0.11, 8.97], [-2.79, 4.51, 9.13], [-6.59, 2.18, 9.16], [-5.33, -0.05, 9.17], [-1.41, 2.09, 9.12], [-4.03, 2.07, 9.49], [-6.58, -2.41, 9.2], [-2.69, -1.57, 10.31], [-8.0, -1.59, 10.12], [-4.11, -0.71, 11.18], [-9.37, -0.77, 11.18], [-8.03, 1.45, 11.37], [-1.47, -0.68, 11.4], [-2.68, 1.47, 11.37], [-6.74, -0.7, 11.32], [-5.46, 1.58, 11.55], [-7.95, -3.03, 11.47], [-2.74, 4.52, 12.43], [-5.35, -0.06, 12.44], [-5.34, -1.72, 13.35], [-2.74, 2.87, 13.35], [-5.38, 3.02, 13.55], [-9.19, 0.51, 13.55], [-7.97, -1.57, 13.55], [-3.91, 0.51, 13.55], [-6.55, 0.65, 13.75], [-1.27, 0.65, 13.75], [-8.0, 1.49, 14.63], [-2.72, 1.49, 14.63], [-6.76, -2.26, 15.51], [-4.16, 2.33, 15.51], [-2.74, 4.56, 15.72], [-4.12, -2.11, 15.72], [-5.34, -0.04, 15.72], [-1.53, 2.48, 15.72], [-7.97, 0.11, 15.92], [-2.7, 0.11, 15.92], [-5.36, 3.03, 16.8], [-7.95, -1.56, 16.8], [-7.93, -3.23, 17.68], [-5.34, 1.36, 17.68], [-7.97, 1.5, 17.89], [-3.91, 3.58, 17.89], [-2.7, 1.5, 17.89], [-6.51, -1.01, 17.89], [-9.15, -0.86, 18.09], [-3.87, -0.86, 18.09], [-2.72, 4.57, 18.97], [-5.32, -0.02, 18.97], [-1.49, 0.82, 19.85], [-6.76, 0.82, 19.85], [-5.34, 3.04, 20.05], [-6.72, -3.63, 20.05], [-7.93, -1.55, 20.05], [-4.12, 0.96, 20.05], [-2.7, 3.19, 20.26], [-5.3, -1.41, 20.26], [-5.26, -3.07, 21.15], [-2.68, 1.51, 21.13], [-2.66, -0.15, 22.03], [-7.87, -0.16, 22.05], [-0.03, -0.02, 22.23], [-6.51, 2.1, 22.22], [-5.27, 0.01, 22.23], [-1.21, 2.09, 22.16], [-3.87, 2.19, 22.42], [-6.43, -2.41, 22.46], [-2.63, -1.55, 23.35], [-7.89, -1.58, 23.24], [-4.07, -0.69, 24.26], [-9.3, -0.77, 24.21], [-5.16, -2.97, 24.49], [-1.38, -0.59, 24.28], [-2.7, 1.48, 24.41], [-6.64, -0.71, 24.48], [-5.36, 1.59, 24.51], [-7.97, -3.05, 24.45], [-2.74, 4.52, 25.37], [-5.23, 0.09, 25.49], [-4.62, -1.86, 26.87], [-2.65, 2.95, 26.44], [-9.19, 0.66, 26.48], [-8.09, -1.53, 26.22], [-4.45, -1.78, 39.33], [-8.0, 1.28, 37.12], [-6.24, 1.28, 35.97], [-4.46, -1.78, 34.85], [-8.0, 1.28, 32.67], [-4.43, -1.77, 30.44], [-6.24, 1.3, 29.23], [-8.04, 1.3, 28.11], [-7.07, -3.31, 39.33], [-2.75, 4.34, 37.12], [-8.87, -0.25, 35.97], [-7.08, -3.31, 34.85], [-2.75, 4.34, 32.67], [-7.07, -3.34, 30.52], [-8.89, -0.22, 29.41], [-2.69, 4.36, 28.11], [-7.1, -0.25, 39.33], [-7.97, -1.78, 37.12], [-6.22, -1.78, 35.97], [-7.11, -0.25, 34.85], [-7.97, -1.78, 32.67], [-7.07, -0.17, 30.5], [-6.17, -1.8, 29.42], [-7.96, -1.79, 28.59], [-1.82, -0.25, 39.33], [-5.38, 2.81, 37.12], [-3.62, 2.81, 35.97], [-1.83, -0.25, 34.85], [-5.38, 2.81, 32.67], [-1.86, -0.28, 30.37], [-3.65, 2.83, 29.19], [-5.53, 2.83, 28.05], [-1.85, 2.82, 39.33], [-2.72, 1.28, 37.12], [-0.97, 1.28, 35.97], [-1.86, 2.81, 34.85], [-2.72, 1.28, 32.67], [-1.94, 2.81, 30.49], [-1.0, 1.24, 29.38], [-2.63, 1.4, 28.05], [-4.48, 1.28, 39.33], [-5.35, -0.25, 37.12], [-3.59, -0.25, 35.97], [-4.48, 1.28, 34.85], [-5.35, -0.25, 32.67], [-4.47, 1.28, 30.35], [-3.58, -0.22, 29.19], [-5.37, -0.34, 28.16]], "largest_force_eV_per_A": 0.058}, "notes_on_the_results": {"warnings": ["NdAlO₃'s bare levels, and so the dipole, are those of its partly filled plane, and may be far from a real surface's. So may the line-up, where the crystals hardly bond.", "The crystals have begun to react or mix, and the values include that. These atoms have lost at least half of their shortest bonds to their own crystal, and are bonded to the other: 1 O of NdAlO₃ (from Al to Ti).", "Alone, the slab of NdAlO₃ has rearranged, moving an atom of O by 1.4 Å. Its bare levels are that slab's, and the work is measured against it."]}, "run_times": ["structure search with the learned potential PET-MAD and D3 (138 atoms): 396 s on 16 vCPUs (AMD EPYC).", "r²SCAN+rVV10 potentials and edges of a bulk crystal in our DFT code (10 atoms): 5 s on 16 vCPUs (AMD EPYC).", "HSE06 band edges of a bulk crystal in our DFT code (10 atoms): 22 s on 16 vCPUs (AMD EPYC).", "r²SCAN+rVV10 relaxation of a slab in our DFT code, 5 runs (48 to 138 atoms): 39 to 637 s each on 16 vCPUs (AMD EPYC, Intel Xeon).", "r²SCAN+rVV10 single point of a slab in our DFT code, 5 runs (48 to 138 atoms): 43 to 376 s each on 16 vCPUs (AMD EPYC, Intel Xeon)."]}